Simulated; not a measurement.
{"material": "R-3m RbNdS₂(0001) on R-3c Al₂O₃(0001)", "family": "junctions of semiconductors and insulators", "design": {"substrate": "Al2O3", "film": "RbNdS2", "fit": 1}, "method": "One abrupt interface between two stoichiometric slabs in vacuum, at 0 K, with the film strained to the substrate. Indices are on the axes of each space group's standard setting. Each crystal was relaxed beforehand in r²SCAN+rVV10 in VASP. The learned potential PET-MAD ranked its faces and endings, and with D3 chose the arrangement, and but for magnetic metals and some other magnets set the film's thinning and inner displacements and each slab's far face, which DFT holds as they are. r²SCAN+rVV10 in our DFT code (PAW, 480 eV, dipole correction) relaxed up to 6 Å on each side of the interface, and the same atoms of each slab alone, for up to three pairs of endings. The values are those of the pair with the highest work of separation less the cost of its two cuts, which is the potential's less what the bare slabs gain in DFT. Band edges are those of the unstrained bulk crystals in HSE06, plus any spin–orbit shift from r²SCAN in VASP, lined up by the atoms' potentials in each slab's middle, and followed to the interface along any field there.", "check_against_measurements": {"summary": "The valence offsets were compared with published measurements on 103 pairs, whatever face was measured, and the conduction offsets on 40, many of them derived from measured gaps. They were 0.91 and 0.93 eV off (root mean square). Half of the valence offsets were within 0.38 eV, but 19 missed by over 1 eV, and the worst by 3.9 eV. Sorted afterwards, those with a face that is said to be made neutral by a partly filled plane, or with a warning of a field, did no better than predicting no change, and those with a gap of over 6 eV were about 1.2 eV off. The work and the dipole are unchecked. About a fifth of the library was added after this comparison: most of its magnets, ordered alloys and semimetals, every crystal of over 24 atoms, and those with Pr, Nd or a noble gas.", "properties": {"valence offset": {"bar": "missed, with a mean error in a change of 0.92 eV, against a bar of 0.35 and 1.76 for predicting no change", "least_change_taken_as_resolved": "0.95 eV"}, "conduction offset": {"bar": "missed, with a mean error in a change of 0.70 eV, against a bar of 0.35 and 1.42 for predicting no change", "least_change_taken_as_resolved": "0.95 eV"}}}, "known_limit": "Our DFT code often warns that a k-mesh, which is shifted off Γ, lacks the crystal's symmetry. For 107 bulk crystals with that warning, the HSE06 gaps were within 0.1 eV of VASP's. Its effect on the slabs is untested.", "warnings": ["The 4f electrons of Nd are held in the core, as for a trivalent atom, by pslibrary's PAW files with an added f projector that was set by agreement with VASP.", "In real RbNdS₂, 4f levels can lie inside this gap, which may then be narrower, and neither code has them.", "Nothing tests how far the two crystals would react in time, or whether this interface could be grown. Other faces, endings or oxygen contents can give very different values."], "caution": "Some of these results are doubtful; see the notes after them.", "substrate": {"formula": "Al2O3", "space_group": "R-3c", "lattice_lengths_A": [4.749, 4.749, 12.952], "face": "(0001)", "cells_in_the_ending": 1, "outer_planes_before_relaxing": "Al, O₃ at 0.8 Å, Al at 1.7 Å, Al at 2.2 Å", "on_the_relaxed_bare_face": "each element's outermost atom lies at a depth of 0.0 Å for Al and 0.2 Å for O", "hse06_gap_eV": 8.2, "r2scan_rvv10_gap_without_spin_orbit_coupling_eV": 7.18, "spin_orbit_coupling_included": false, "bare_ionisation_energy_eV": 7.6, "bare_electron_affinity_eV": -0.6}, "film": {"formula": "RbNdS2", "space_group": "R-3m", "lattice_lengths_A": [4.196, 4.196, 22.913], "face": "(0001)", "cells_in_the_ending": 2, "outer_planes_before_relaxing": "Rb, S₂ at 2.3 Å", "on_the_relaxed_bare_face": "each element's outermost atom lies at a depth of 0.0 Å for Rb, 2.0 Å for S and 3.5 Å for Nd", "note": "The lattice lengths are the unstrained crystal's, and the bare levels the strained film's.", "hse06_gap_eV": 3.08, "r2scan_rvv10_gap_without_spin_orbit_coupling_eV": 2.53, "spin_orbit_coupling_included": true, "bare_ionisation_energy_eV": 2.28, "bare_electron_affinity_eV": -0.8}, "fit": "4 cells of RbNdS₂(0001) on 3 of Al₂O₃(0001), with [11-20] along [10-10], in 58.6 Å² and 168 atoms; the film is strained by −2.0% and −2.0% in the plane and +1.8% along its normal", "values": {"valence_offset_eV": 2.66, "conduction_offset_eV": -2.46, "work_of_separation_J_per_m2": 0.48, "shortest_distance_across_A": 2.48, "interface_dipole_eV": -2.66, "alignment": "straddling (type I), with the lower conduction edge in RbNdS₂ and the higher valence edge in RbNdS₂"}, "standard_errors": {}, "definitions": {"valence_offset_eV": "The film's valence edge less the substrate's.", "conduction_offset_eV": "The film's conduction edge less the substrate's.", "work_of_separation_J_per_m2": "The energy to part the interface into two relaxed slabs, with the film still strained.", "shortest_distance_across_A": "The shortest distance between an atom of the substrate and one of the film.", "interface_dipole_eV": "How far joining raises the film's levels against the substrate's, from where a common vacuum level puts them."}, "search": ["the learned potential PET-MAD, with D3's dispersion, relaxed 32 placings, and has a work of separation of 0.47 J/m² for this one", "Al₂O₃ ends, before relaxing and in one cell of its face, in Al, O₃ at 0.8 Å, Al at 1.7 Å, Al at 2.2 Å", "RbNdS₂(0001) is made neutral by a partly filled outer plane, and ends, before relaxing and in 2 cells of its face, in Rb, S₂ at 2.3 Å", "the potential has no spin, and was given La in place of Nd"], "other_endings": [], "bonding": "shortest distance across 2.48 Å (S–Al, the film's atom first); contacts within 1.17 times their covalent radii and 0.7 Å of both atoms' shortest: S–Al 1.7 per nm² at 2.48 Å, Rb–O 10.2 per nm² at 2.61–3.14 Å, Rb–Al 3.4 per nm² at 3.30–3.34 Å", "structure": {"cell_A": [[0.0, 8.226, 0.0], [-7.124, -4.113, 0.0], [0.0, 0.0, 53.76]], "symbols": "Al O O O Al Al O O O Al Al O O O Al Al O O O Al Al O O O Al Al O O O Al Al O O O Al Al O O O Al Al O O O Al Al O O O Al Al O O O Al Al O O O Al Al O O O Al Al O O O Al Al O O O Al Al O O O Al Al O O O Al Al O O O Al Al O O O Al Al O O O Al Al O O O Al Al O O O Al Al O O O Al Al O O O Al Rb S S Nd Nd S S Rb Rb S S Nd Nd S S Rb Rb S S Nd Nd S S Rb Rb S S Nd Nd S S Rb Rb S S Nd Nd S S Rb Rb S S Nd Nd S S Rb", "substrate_atoms": 120, "positions_from_the_learned_potential_A": [[-4.75, 2.74, 6.66], [-3.95, 1.27, 6.86], [-3.87, 4.17, 6.86], [-1.68, 2.78, 6.86], [-2.37, 1.37, 7.74], [-7.12, 4.11, 8.0], [-3.11, 0.09, 9.0], [-0.9, 1.37, 9.0], [-3.11, 2.65, 9.0], [-4.75, 2.74, 9.88], [-2.37, 1.37, 10.33], [-4.02, 4.0, 11.18], [-6.2, 2.74, 11.18], [-4.02, 1.48, 11.18], [-2.37, 4.11, 12.02], [-4.75, 2.74, 12.5], [-3.1, 2.85, 13.34], [-5.67, 4.11, 13.34], [-0.73, 1.26, 13.34], [-2.37, 1.37, 14.18], [-4.75, 0.0, 14.66], [-1.65, 2.63, 15.5], [-3.83, 1.37, 15.5], [-1.65, 0.11, 15.5], [-4.75, 2.74, 16.33], [-2.37, 1.37, 16.82], [-5.48, 1.48, 17.66], [-3.29, 2.74, 17.66], [-5.48, 4.0, 17.66], [-2.35, 4.12, 18.5], [-4.75, 2.74, 18.84], [-4.03, 1.36, 19.89], [-3.91, 4.06, 19.89], [-1.64, 2.84, 19.84], [-2.34, 1.38, 20.88], [-4.76, -0.02, 21.1], [-3.16, 0.07, 21.96], [-0.87, 1.32, 22.03], [-3.12, 2.7, 21.97], [-4.77, 2.74, 21.4], [-7.12, -1.37, 6.66], [-6.32, -2.84, 6.86], [-6.25, 0.06, 6.86], [-4.05, -1.33, 6.86], [-4.75, 5.48, 7.74], [-2.37, 4.11, 8.0], [-5.49, 4.2, 9.0], [-3.27, 5.48, 9.0], [-5.49, -1.46, 9.0], [-7.12, -1.37, 9.88], [-4.75, -2.74, 10.33], [-6.4, -0.11, 11.18], [-1.45, 2.74, 11.18], [-6.4, -2.63, 11.18], [-4.75, -0.0, 12.02], [-7.12, -1.37, 12.5], [-5.48, -1.26, 13.34], [-0.92, 4.11, 13.34], [-3.1, 5.37, 13.34], [-4.75, 5.48, 14.18], [-7.12, 4.11, 14.66], [-4.02, -1.48, 15.5], [-6.2, -2.74, 15.5], [-4.02, 4.22, 15.5], [-0.0, 2.74, 16.33], [-4.75, 5.48, 16.82], [-0.73, 1.48, 17.66], [-5.67, -1.37, 17.66], [-0.73, 4.0, 17.66], [-4.76, -0.02, 18.49], [-0.0, 2.74, 18.97], [-6.39, -2.83, 19.83], [-6.22, -0.01, 19.83], [-4.02, -1.26, 19.83], [-4.77, -2.71, 20.85], [-0.01, 0.02, 21.13], [-5.53, 4.21, 21.94], [-3.23, 5.46, 21.97], [-5.46, -1.4, 22.04], [-0.01, 2.75, 22.34], [-2.37, -1.37, 6.66], [-1.57, 5.38, 6.86], [-1.5, 0.06, 6.86], [-6.43, 2.78, 6.86], [-7.12, 1.37, 7.74], [-4.75, -0.0, 8.0], [-0.74, 4.2, 9.0], [-5.65, 1.37, 9.0], [-0.74, 6.76, 9.0], [-2.37, 6.85, 9.88], [-0.0, 5.48, 10.33], [-1.65, -0.11, 11.18], [-3.83, -1.37, 11.18], [-1.65, 5.6, 11.18], [-0.0, 8.23, 12.02], [-2.37, 6.85, 12.5], [-0.73, 6.97, 13.34], [-3.29, -0.0, 13.34], [-5.48, 1.26, 13.34], [-0.0, 5.48, 14.18], [-2.37, 4.11, 14.66], [-6.4, 2.63, 15.5], [-1.45, 5.48, 15.5], [-6.4, 0.11, 15.5], [-2.37, 6.85, 16.33], [-7.12, 1.37, 16.82], [-3.1, 5.6, 17.66], [-0.92, 6.85, 17.66], [-3.1, -0.11, 17.66], [-0.01, 0.02, 18.5], [-2.37, 6.86, 18.97], [-1.64, 5.37, 19.84], [-1.45, 0.0, 19.84], [-6.29, 2.81, 19.9], [-0.01, 5.45, 20.88], [-2.36, 4.11, 21.13], [-0.81, 4.2, 22.02], [-5.61, 1.32, 21.95], [-0.7, 6.81, 21.96], [-2.34, 6.86, 22.34], [-4.2, 4.83, 47.1], [-1.85, 4.83, 45.05], [-5.38, 2.77, 45.08], [-6.61, -3.4, 43.49], [-3.01, 2.78, 43.44], [-4.23, 4.83, 41.85], [-0.63, 2.78, 41.84], [-5.4, 2.78, 39.57], [-1.84, 4.83, 39.57], [-3.02, 2.78, 37.25], [-6.58, -3.39, 37.25], [-0.65, 2.78, 35.68], [-4.21, 4.83, 35.68], [-5.4, 2.78, 34.11], [-1.84, 4.83, 34.11], [-6.58, -3.39, 31.8], [-3.02, 2.78, 31.8], [-4.2, 4.86, 29.56], [-0.68, 6.89, 29.61], [-1.82, 4.85, 27.91], [-5.43, 2.78, 28.02], [-6.61, -3.41, 26.39], [-3.03, 2.78, 26.5], [-4.31, 4.61, 24.39], [-4.2, 0.71, 47.1], [-1.85, 0.72, 45.05], [-5.38, -1.34, 45.08], [-6.61, 0.72, 43.49], [-3.01, -1.34, 43.44], [-4.23, 0.72, 41.85], [-0.63, 6.89, 41.84], [-5.4, -1.34, 39.57], [-1.84, 0.72, 39.57], [-3.02, -1.34, 37.25], [-6.58, 0.72, 37.25], [-0.65, 6.89, 35.68], [-4.21, 0.72, 35.68], [-5.4, -1.34, 34.11], [-1.84, 0.72, 34.11], [-6.58, 0.72, 31.8], [-3.02, -1.34, 31.8], [-4.2, 0.69, 29.57], [-0.64, 2.78, 29.54], [-1.82, 0.7, 27.92], [-5.4, -1.34, 27.89], [-6.59, 0.73, 26.39], [-2.99, -1.34, 26.16], [-4.25, 0.97, 24.38]], "relaxed_positions_A": [[-4.75, 2.74, 6.66], [-3.95, 1.27, 6.86], [-3.87, 4.17, 6.86], [-1.68, 2.78, 6.86], [-2.37, 1.37, 7.74], [-7.12, 4.11, 8.0], [-3.11, 0.09, 9.0], [-0.9, 1.37, 9.0], [-3.11, 2.65, 9.0], [-4.75, 2.74, 9.88], [-2.37, 1.37, 10.33], [-4.02, 4.0, 11.18], [-6.2, 2.74, 11.18], [-4.02, 1.48, 11.18], [-2.37, 4.11, 12.02], [-4.75, 2.74, 12.5], [-3.1, 2.85, 13.34], [-5.67, 4.11, 13.34], [-0.73, 1.26, 13.34], [-2.37, 1.37, 14.18], [-4.75, 0.0, 14.66], [-1.65, 2.63, 15.5], [-3.83, 1.37, 15.5], [-1.65, 0.11, 15.5], [-4.75, 2.74, 16.33], [-2.37, 1.37, 16.82], [-5.48, 1.48, 17.66], [-3.29, 2.74, 17.66], [-5.48, 4.0, 17.66], [-2.34, 4.12, 18.53], [-4.75, 2.74, 18.84], [-4.02, 1.36, 19.89], [-3.91, 4.06, 19.89], [-1.64, 2.84, 19.85], [-2.35, 1.36, 20.91], [-4.73, -0.03, 21.13], [-3.13, 0.03, 21.97], [-0.87, 1.32, 22.04], [-3.13, 2.71, 21.96], [-4.77, 2.74, 21.35], [-7.12, -1.37, 6.66], [-6.32, -2.84, 6.86], [-6.25, 0.06, 6.86], [-4.05, -1.33, 6.86], [-4.75, 5.48, 7.74], [-2.37, 4.11, 8.0], [-5.49, 4.2, 9.0], [-3.27, 5.48, 9.0], [-5.49, -1.46, 9.0], [-7.12, -1.37, 9.88], [-4.75, -2.74, 10.33], [-6.4, -0.11, 11.18], [-1.45, 2.74, 11.18], [-6.4, -2.63, 11.18], [-4.75, 0.0, 12.02], [-7.12, -1.37, 12.5], [-5.48, -1.26, 13.34], [-0.92, 4.11, 13.34], [-3.1, 5.37, 13.34], [-4.75, 5.48, 14.18], [-7.12, 4.11, 14.66], [-4.02, -1.48, 15.5], [-6.2, -2.74, 15.5], [-4.02, 4.22, 15.5], [0.0, 2.74, 16.33], [-4.75, 5.48, 16.82], [-0.73, 1.48, 17.66], [-5.67, -1.37, 17.66], [-0.73, 4.0, 17.66], [-4.77, -0.03, 18.51], [-0.01, 2.74, 18.99], [-6.39, -2.83, 19.84], [-6.22, -0.01, 19.84], [-4.03, -1.26, 19.82], [-4.75, -2.7, 20.87], [-0.04, -0.0, 21.17], [-5.54, 4.2, 21.91], [-3.21, 5.51, 21.97], [-5.45, -1.41, 22.06], [-0.01, 2.75, 22.29], [-2.37, -1.37, 6.66], [-1.57, 5.38, 6.86], [-1.5, 0.06, 6.86], [-6.43, 2.78, 6.86], [-7.12, 1.37, 7.74], [-4.75, -0.0, 8.0], [-0.74, 4.2, 9.0], [-5.65, 1.37, 9.0], [-0.74, 6.76, 9.0], [-2.37, 6.85, 9.88], [-0.0, 5.48, 10.33], [-1.65, -0.11, 11.18], [-3.83, -1.37, 11.18], [-1.65, 5.6, 11.18], [0.0, 8.23, 12.02], [-2.37, 6.85, 12.5], [-0.73, 6.97, 13.34], [-3.29, 0.0, 13.34], [-5.48, 1.26, 13.34], [0.0, 5.48, 14.18], [-2.37, 4.11, 14.66], [-6.4, 2.63, 15.5], [-1.45, 5.48, 15.5], [-6.4, 0.11, 15.5], [-2.37, 6.85, 16.33], [-7.12, 1.37, 16.82], [-3.1, 5.6, 17.66], [-0.92, 6.85, 17.66], [-3.1, -0.11, 17.66], [-0.02, 0.03, 18.53], [-2.37, 6.85, 19.01], [-1.65, 5.36, 19.83], [-1.44, 0.0, 19.84], [-6.3, 2.81, 19.89], [-0.03, 5.46, 20.91], [-2.37, 4.14, 21.16], [-0.81, 4.2, 22.04], [-5.61, 1.32, 21.92], [-0.74, 6.81, 21.98], [-2.33, 6.86, 22.72], [-4.12, 4.87, 46.85], [-1.77, 4.87, 44.8], [-5.3, 2.81, 44.83], [-6.53, -3.36, 43.23], [-2.93, 2.81, 43.19], [-4.15, 4.87, 41.6], [-0.55, 2.81, 41.59], [-5.32, 2.81, 39.32], [-1.76, 4.87, 39.32], [-2.94, 2.81, 37.0], [-6.51, -3.36, 37.0], [-0.57, 2.81, 35.43], [-4.13, 4.87, 35.43], [-5.32, 2.81, 33.86], [-1.76, 4.87, 33.86], [-6.51, -3.36, 31.54], [-2.94, 2.81, 31.54], [-4.04, 4.93, 29.24], [-0.64, 6.92, 29.23], [-1.72, 4.91, 27.52], [-5.31, 2.82, 27.83], [-6.46, -3.34, 26.29], [-2.94, 2.82, 26.29], [-4.35, 4.55, 24.2], [-4.12, 0.75, 46.85], [-1.77, 0.76, 44.8], [-5.3, -1.3, 44.83], [-6.53, 0.75, 43.23], [-2.93, -1.3, 43.19], [-4.15, 0.76, 41.6], [-0.55, 6.93, 41.59], [-5.32, -1.3, 39.32], [-1.76, 0.76, 39.32], [-2.94, -1.3, 37.0], [-6.51, 0.76, 37.0], [-0.57, 6.93, 35.43], [-4.13, 0.76, 35.43], [-5.32, -1.3, 33.86], [-1.76, 0.76, 33.86], [-6.51, 0.76, 31.54], [-2.94, -1.3, 31.54], [-4.05, 0.7, 29.26], [-0.64, 2.82, 29.19], [-1.73, 0.73, 27.55], [-5.44, -1.3, 27.79], [-6.43, 0.75, 26.28], [-2.48, -1.33, 25.2], [-4.27, 1.07, 24.2]], "largest_force_eV_per_A": 0.128}, "notes_on_the_results": {"warnings": ["RbNdS₂'s bare levels, and so the dipole, are those of its partly filled plane, and may be far from a real surface's. So may the line-up, where the crystals hardly bond.", "The joined cell has rearranged, moving an atom of Al in Al₂O₃ by 1.5 Å, and another search could end elsewhere."]}, "run_times": ["structure search with the learned potential PET-MAD and D3 (168 atoms): 522 s on 16 vCPUs (AMD EPYC).", "r²SCAN+rVV10 potentials and edges of a bulk crystal in our DFT code, 2 runs (4 to 10 atoms): 6 to 8 s each on 16 vCPUs (AMD EPYC).", "HSE06 band edges of a bulk crystal in our DFT code (10 atoms): 20 s on 16 vCPUs (Intel Xeon).", "HSE06 band edges of a bulk crystal in our DFT code (4 atoms): 14 s on 16 vCPUs (AMD EPYC).", "r²SCAN+rVV10 relaxation of a slab in our DFT code, 3 runs (48 to 168 atoms): 40 to 374 s each on 16 vCPUs (AMD EPYC, Intel Xeon).", "r²SCAN+rVV10 single point of a slab in our DFT code, 3 runs (48 to 168 atoms): 55 to 192 s each on 16 vCPUs (AMD EPYC, Intel Xeon)."]}